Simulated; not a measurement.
{"subject": "Diffusion of Cl along the coincidence interface of Cu(111) with Ta-terminated trigonal Ta2N(0001)", "series": ["Solutes and the host's own atoms diffusing along the coincidence interface of Cu(111) with Ta-terminated trigonal Ta2N(0001), in which the moving element changes", "Diffusion of Cl along interfaces of Cu (fcc), in which the liner or cap changes"], "method": "Plane-wave PAW r²SCAN, at a cutoff of 510 eV, with no spin–orbit coupling, zero-point energy, tunnelling or entropy. The periodic cell has 435 sites and one defect, 15.8 Å from its images. Its size is fixed, as are the atoms at its second interface, 14.7 Å away through the Cu and 9.8 Å on the other side. The perfect crystal's cell has 108 sites, and meshes that are about as dense. A learned potential proposed the defect's forms and the hops between them, some of several atoms at once, from 4.5 Å into the Cu, where heights are negative, to 1.0 Å beyond the interface. The guest wasn't tried on the sites of the Ta2N or inside that, where it may lie lower. An optimiser of ours then relaxed on r²SCAN's forces the forms that might be lowest, and the forms and saddles of the lowest routes, aiming at 0.03 eV/Å, on 2 k-points and with a Gaussian smearing of 0.25 eV. Those runs had no spin. It passed by those of the host's hops that the potential, corrected by the case's DFT results, put about 0.3 eV or more under their route's top. Hops in which atoms pass from site to site in a ring round the cell were left out. Each relaxed hop was traced from end to end, in steps that move no atom by more than about 1 Å, so a short one may have no points but its ends and its top. No frequencies were calculated. Each energy is a single point on 12 k-points, with a search for lower electronic states, extrapolated from a smearing of 0.15 eV. There the program solves a few k-points and interpolates to the rest, and the search's trials take a coarser mesh. The other methods are such single points on r²SCAN's deciding structures, on 12 k-points, scaled to their own volume of Cu: PBEsol (480 eV, lengths × 0.9964) and RPBE (480 eV, lengths × 1.0269). Lengths, charges and moments are r²SCAN's. A route is a chain of hops that carries Cl on without end, at least partly along the named direction, and its migration barrier is its highest point over that defect's lowest form. A guest and its vacancy or extra atom travel together, within about half the cell's width, so routes on which they part are left out. Each activation energy counts from the lowest state in its own cell, so where the interface binds the mover it can have a higher one than the crystal and still carry more. An activation energy adds the cost of forming that defect from the lowest state of Cl in the same cell, with the host's atoms taken from or given to the perfect crystal.", "known_errors": "In random cases without a gap, a second search, twice as hard and on another potential, changed the easiest direction's value by 0.03 eV on average (2% of the mean value), and by over 0.1 eV in 4 of 32, and the other direction's by 0.02 eV on average (1% of the mean value), and by over 0.1 eV in 3 of 32. In tests, mostly of metals' grain boundaries, a new search in a cell of about twice the area changed the easiest direction's value by 0.15 eV on average (8% of the mean value), and by over 0.1 eV in 7 of 12, and the other direction's by 0.13 eV on average (6% of the mean value), and by over 0.1 eV in 3 of 11. One ordered boundary or interface at 0 K isn't a real one, which is more disordered and has many routes.", "lab_check": "This sort missed its lab check, of activation energies along wires' interfaces. Differences between liners or caps were off by 0.39 eV, or 128% of their measured size. Real liners and caps are often amorphous, and ours are crystals.", "clean_interface": {"method": "r²SCAN", "surface_cells_of_wire_and_partner": [13, 9], "angle_between_their_shortest_lattice_vectors_deg": 13.9, "wire_strain_percent": 0, "partner_principal_strains_percent": [-1.2, -1.2], "wire_thickness_A": 14.7, "partner_thickness_A": 9.8, "wire_atoms_in_a_full_layer": 13, "wire_atoms_added_at_the_interface": 0, "wires_outer_layers": [{"atoms": 13, "spacing_from_the_partners_first_layer_A": 2.23}], "pairs_across_the_interface": {"Cu-N": {"shortest_A": 3.5}, "Cu-Ta": {"shortest_A": 2.48, "within_3.62_A": {"pairs_per_nm2": 51.4, "mean_A": 2.85}}}, "work_of_separation_J_m2": 3.96, "work_of_parting_one_layer_within_the_wire_J_m2": 2.92, "found_by": "learned potentials' searches over translations and the number of the wire's atoms, with the lowest forms relaxed in r²SCAN. The orientation and termination were chosen, and the interface was kept sharp."}, "doubts": ["This cell has three times the area of our usual one for this interface, in which a defect can join its own image, so other movers' values in that one aren't strictly comparable."], "in_the_perfect_crystal": [{"defect": "Cl on a site", "searched": {"PET-MAD": {"starts": 5, "forms": 1}, "r²SCAN": {"forms": 1}}, "forms": [{"form": "A", "Cl": {"neighbours_A": {"Cu": [2.6, 2.6, 2.61, 2.61, 2.61, 2.61, 2.61, 2.62, 2.62, 2.62, 2.62, 2.62]}, "next_atom_beyond_those_A": 3.58, "Voronoi_volume_A3": 12.6, "from_the_nearest_Cu_site_A": 0.01, "Bader_charge_e": -0.61}, "over_the_lowest_form_eV": {"r²SCAN": 0.0}}], "lowest_form_over_the_lowest_state_of_Cl_here_eV": {"r²SCAN": 0.0, "PBEsol": 0.0, "RPBE": 0.0}}, {"defect": "Cl in place of Cu, with one Cu vacancy", "searched": {"PET-MAD": {"starts": 20, "forms": 5, "paths": 17}, "r²SCAN": {"forms": 2, "paths": 1, "further_tops_looked_at": 3}}, "forms": [{"form": "A", "Cl": {"neighbours_A": {"Cu": [2.33, 2.33, 2.33, 2.33]}, "next_atom_beyond_those_A": 2.82, "Voronoi_volume_A3": 15.1, "from_the_nearest_Cu_site_A": 1.17, "Bader_charge_e": -0.59}, "emptiest_Cu_site_before_it_was_emptied": {"neighbours_A": {"Cu": [2.53, 2.53, 2.53, 2.53, 2.53, 2.53, 2.53, 2.53, 2.53, 2.53, 2.53, 2.53]}, "next_atom_beyond_those_A": 3.58, "Voronoi_volume_A3": 11.4}, "nearest_atom_to_that_site_now_A": 1.36, "Cl_to_that_A": 1.36, "over_the_lowest_form_eV": {"r²SCAN": 0.0}}, {"form": "B", "Cl": {"neighbours_A": {"Cu": [2.58, 2.58, 2.59, 2.59, 2.6, 2.6, 2.61, 2.62, 2.63, 2.63, 2.67, 2.68]}, "next_atom_beyond_those_A": 3.56, "Voronoi_volume_A3": 12.6, "from_the_nearest_Cu_site_A": 0.04, "Bader_charge_e": -0.61}, "emptiest_Cu_site_before_it_was_emptied": {"neighbours_A": {"Cu": [2.53, 2.53, 2.53, 2.53, 2.53, 2.53, 2.53, 2.53, 2.53, 2.53, 2.53, 2.53]}, "next_atom_beyond_those_A": 3.58, "Voronoi_volume_A3": 11.4}, "nearest_atom_to_that_site_now_A": 2.43, "Cl_to_that_A": 4.42, "over_the_lowest_form_eV": {"r²SCAN": 0.86}}], "lowest_form_over_the_lowest_state_of_Cl_here_eV": {"r²SCAN": 0.28, "PBEsol": 0.48, "RPBE": 0.24}, "main_hops": [{"hop": 1, "between_forms": ["A", "B"], "atoms_that_move_A": [["Cu", 2.44], ["Cl", 1.21]], "Cl_at_the_top": {"neighbours_A": {"Cu": [2.37, 2.4, 2.42, 2.52, 2.59, 2.71, 2.75, 2.82, 2.86, 2.86, 2.94]}, "next_atom_beyond_those_A": 3.04, "Voronoi_volume_A3": 13.3, "Bader_charge_e": -0.6}, "top_over_its_two_ends_eV": {"r²SCAN": [1.16, 0.3]}, "top_over_the_lowest_form_eV": {"r²SCAN": 1.16}}], "lowest_route_in_any_direction": {"hops_in_a_repeat": 7, "repeat_A": 2.53, "highest_hop": 1, "migration_barrier_eV": {"r²SCAN": 1.16, "PBEsol": 1.12, "RPBE": 1.01}}}, {"defect": "Cl as an interstitial, or on a site beside an interstitial Cu atom", "not_calculated": "The learned potential put this defect's forms, and any routes that it found, over 1 eV above another's."}], "at_the_interface": [{"defect": "Cl on a site", "searched": {"PET-MAD": {"starts": 26, "forms": 10}, "r²SCAN": {"forms": 6}}, "forms": [{"form": "A", "Cl": {"height_A": -0.62, "neighbours_A": {"Cu": [2.34, 2.43, 2.69, 2.79, 2.84], "Ta": [2.39, 2.45, 2.63]}, "next_atom_beyond_those_A": 3.04, "Voronoi_volume_A3": 13.9, "from_the_nearest_Cu_site_A": 0.69, "Bader_charge_e": -0.79}, "over_the_lowest_form_eV": {"r²SCAN": 0.0}}, {"form": "B", "Cl": {"height_A": -3.13, "neighbours_A": {"Cu": [2.41, 2.45, 2.45, 2.58, 2.59, 2.63, 2.64, 2.66, 2.85, 2.86, 2.88, 2.99]}, "next_atom_beyond_those_A": 3.37, "Voronoi_volume_A3": 13.0, "from_the_nearest_Cu_site_A": 0.27, "Bader_charge_e": -0.61}, "over_the_lowest_form_eV": {"r²SCAN": 0.12}}], "lowest_form_over_the_lowest_state_of_Cl_here_eV": {"r²SCAN": 0.51, "PBEsol": 0.37, "RPBE": 0.32}}, {"defect": "Cl in place of Cu, with one Cu vacancy", "searched": {"PET-MAD": {"starts": 270, "forms": 181, "paths": 412}, "r²SCAN": {"forms": 18, "paths": 16, "further_tops_looked_at": 14}}, "forms": [{"form": "A", "Cl": {"height_A": -0.67, "neighbours_A": {"Cu": [2.4, 2.58], "Ta": [2.45, 2.46, 2.55]}, "next_atom_beyond_those_A": 2.87, "Voronoi_volume_A3": 15.4, "from_the_nearest_Cu_site_A": 0.84, "Bader_charge_e": -0.78}, "emptiest_Cu_site_before_it_was_emptied": {"height_A": -1.46, "neighbours_A": {"Cu": [2.38, 2.38, 2.38, 2.46, 2.46, 2.46, 2.48, 2.48, 2.48], "Ta": [2.48]}, "next_atom_beyond_those_A": 3.43, "Voronoi_volume_A3": 11.2}, "nearest_atom_to_that_site_now_A": 1.9, "Cl_to_that_A": 1.9, "over_the_lowest_form_eV": {"r²SCAN": 0.0}}, {"form": "B", "Cl": {"height_A": -3.29, "neighbours_A": {"Cu": [2.32, 2.34, 2.34, 2.45, 2.62, 2.84, 2.91]}, "next_atom_beyond_those_A": 2.99, "Voronoi_volume_A3": 14.7, "from_the_nearest_Cu_site_A": 0.8, "Bader_charge_e": -0.6}, "emptiest_Cu_site_before_it_was_emptied": {"height_A": -3.33, "neighbours_A": {"Cu": [2.38, 2.44, 2.45, 2.46, 2.49, 2.52, 2.54, 2.55, 2.57, 2.57, 2.57, 2.71]}, "next_atom_beyond_those_A": 3.46, "Voronoi_volume_A3": 11.3}, "nearest_atom_to_that_site_now_A": 1.78, "Cl_to_that_A": 1.78, "over_the_lowest_form_eV": {"r²SCAN": 0.94}}, {"form": "C", "Cl": {"height_A": -3.1, "neighbours_A": {"Cu": [2.32, 2.35, 2.35, 2.38, 2.63]}, "next_atom_beyond_those_A": 2.94, "Voronoi_volume_A3": 15.5, "from_the_nearest_Cu_site_A": 1.01, "Bader_charge_e": -0.6}, "emptiest_Cu_site_before_it_was_emptied": {"height_A": -3.21, "neighbours_A": {"Cu": [2.42, 2.47, 2.48, 2.51, 2.54, 2.55, 2.55, 2.57, 2.57, 2.58, 2.67, 2.74]}, "next_atom_beyond_those_A": 3.43, "Voronoi_volume_A3": 11.7}, "nearest_atom_to_that_site_now_A": 1.57, "Cl_to_that_A": 1.57, "over_the_lowest_form_eV": {"r²SCAN": 0.99}}], "lowest_form_over_the_lowest_state_of_Cl_here_eV": {"r²SCAN": 0.0, "PBEsol": 0.0, "RPBE": 0.0}, "main_hops": [{"hop": 1, "between_forms": ["one that isn't listed", "one that isn't listed"], "atoms_that_move_A": [["Cu", 2.32], ["Cu", 2.28], ["Cl", 1.42]], "Cl_at_the_top": {"height_A": -3.17, "neighbours_A": {"Cu": [2.43, 2.43, 2.44, 2.45, 2.48, 2.66, 2.7, 2.85, 2.92, 2.97, 2.99]}, "next_atom_beyond_those_A": 3.17, "Voronoi_volume_A3": 13.4, "Bader_charge_e": -0.61}, "top_over_the_lowest_form_eV": {"r²SCAN": 1.74}}, {"hop": 2, "between_forms": ["one that isn't listed", "one that isn't listed"], "atoms_that_move_A": [["Cu", 2.29]], "Cu_at_the_top": {"height_A": -0.83, "neighbours_A": {"Cl": [2.26], "Cu": [2.41, 2.51, 2.82], "Ta": [2.55, 2.7, 2.75]}, "next_atom_beyond_those_A": 3.13, "Voronoi_volume_A3": 15.4, "Bader_charge_e": -0.24}, "top_over_the_lowest_form_eV": {"r²SCAN": 1.75}}, {"hop": 3, "between_forms": ["B", "one that isn't listed"], "atoms_that_move_A": [["Cu", 2.39], ["Cl", 1.59]], "Cl_at_the_top": {"height_A": -3.35, "neighbours_A": {"Cu": [2.29, 2.33, 2.34, 2.35, 2.53, 2.55]}, "next_atom_beyond_those_A": 2.81, "Voronoi_volume_A3": 12.7, "Bader_charge_e": -0.63}, "top_over_the_lowest_form_eV": {"r²SCAN": 1.78}}, {"hop": 4, "between_forms": ["B", "C"], "atoms_that_move_A": [["Cu", 2.64], ["Cl", 1.3]], "Cl_at_the_top": {"height_A": -3.21, "neighbours_A": {"Cu": [2.24, 2.37, 2.46, 2.48, 2.59, 2.6, 2.72, 2.75, 2.79]}, "next_atom_beyond_those_A": 2.98, "Voronoi_volume_A3": 13.0, "Bader_charge_e": -0.62}, "top_over_its_two_ends_eV": {"r²SCAN": [0.87, 0.81]}, "top_over_the_lowest_form_eV": {"r²SCAN": 1.81}}], "lowest_route_along_[-101]": {"hops_in_a_repeat": 19, "repeat_A": {"[-101]": 6.32, "[1-21]": 6.57}, "highest_hop": 4, "migration_barrier_eV": {"r²SCAN": 1.81, "PBEsol": 1.86, "RPBE": 1.44}}, "lowest_route_along_[1-21]": {"hops_in_a_repeat": 19, "repeat_A": {"[-101]": 6.32, "[1-21]": 6.57}, "highest_hop": 4, "migration_barrier_eV": {"r²SCAN": 1.81, "PBEsol": 1.86, "RPBE": 1.44}}}, {"defect": "Cl as an interstitial, or on a site beside an interstitial Cu atom", "not_calculated": "The learned potential put this defect's forms, and any routes that it found, over 1 eV above another's."}], "result": {"in the perfect crystal": {"carried_in_r²SCAN_by": "Cl in place of Cu, with one Cu vacancy", "activation_energy_eV": {"r²SCAN": 1.44, "PBEsol": 1.6, "RPBE": 1.25}}, "along [-101]": {"carried_in_r²SCAN_by": "Cl in place of Cu, with one Cu vacancy", "activation_energy_eV": {"r²SCAN": 1.81, "PBEsol": 1.86, "RPBE": 1.44}}, "along [1-21]": {"carried_in_r²SCAN_by": "Cl in place of Cu, with one Cu vacancy", "activation_energy_eV": {"r²SCAN": 1.81, "PBEsol": 1.86, "RPBE": 1.44}}, "segregation_energy_eV_negative_if_bound": {"r²SCAN": -0.93, "PBEsol": -0.82, "RPBE": -0.72}, "easiest_top_over_the_lowest_state_in_the_perfect_crystal_eV": {"r²SCAN": 0.88, "PBEsol": 1.04, "RPBE": 0.72}, "easiest_direction_less_the_perfect_crystal_eV": {"r²SCAN": 0.37, "PBEsol": 0.26, "RPBE": 0.19}, "agreement": "The methods agree on the sign. In r²SCAN, PBEsol and RPBE the activation energy is higher along the interface. They span 0.18 eV, or 49% of the largest.", "with_the_segregation_energy_counted": {"about": "That difference plus the segregation energy is the change in the activation energy of the flux of Cl, while it's dilute and in equilibrium with the perfect crystal. A strongly bound one soon fills its sites, and then gains less.", "easiest_direction_less_the_perfect_crystal_eV": {"r²SCAN": -0.57, "PBEsol": -0.55, "RPBE": -0.53}, "agreement": "The methods agree on the sign. In r²SCAN, PBEsol and RPBE that flux has a lower activation energy along the interface. They span 0.04 eV, or 7% of the largest."}, "log10_rates": {"about": "The common logarithm of (kT/h) exp(−E/kT), per second, with that activation energy as E. The prefactor is assumed, and entropies and correlation are left out, so it may be off by a few powers of ten.", "at_100_C": {"easiest direction": {"r²SCAN": -11.6, "PBEsol": -12.2, "RPBE": -6.6, "spread": 5.6}, "perfect crystal": {"r²SCAN": -6.6, "PBEsol": -8.7, "RPBE": -4.0, "spread": 4.7}}, "at_400_C": {"easiest direction": {"r²SCAN": -0.4, "PBEsol": -0.8, "RPBE": 2.4, "spread": 3.2}, "perfect crystal": {"r²SCAN": 2.4, "PBEsol": 1.2, "RPBE": 3.8, "spread": 2.6}}}}, "structures": {"of": "Cl in place of Cu, with one Cu vacancy, at the interface, relaxed in r²SCAN", "cell_A": [[11.3773, 10.9478, 0.0], [-15.1698, 4.3791, 0.0], [0.0, 0.0, 24.4581]], "interface_at_z_A": 12.23, "symbols": "N N N N N N N N N Ta Ta Ta Ta Ta Ta Ta Ta Ta N N N N N N N N N Ta Ta Ta Ta Ta Ta Ta Ta Ta N N N N N N N N N Ta Ta Ta Ta Ta Ta Ta Ta Ta Cu Cu Cu Cu Cu Cu Cu Cu Cu Cu Cu Cu Cu Cu Cu Cu Cu Cu Cu Cu Cu Cu Cu Cu Cu Cu Cu Cu Cu Cu Cu Cu Cu Cu Cu Cu Cu Cu Cu Ta Ta Ta Ta Ta Ta Ta Ta Ta N N N N N N N N N Ta Ta Ta Ta Ta Ta Ta Ta Ta Ta Ta Ta Ta Ta Ta Ta Ta Ta Ta Ta Ta Ta Ta Ta Ta Ta Ta N N N N N N N N N Ta Ta Ta Ta Ta Ta Ta Ta Ta Ta Ta Ta Ta Ta Ta Ta Ta Ta Ta Ta Ta Ta Ta Ta Ta Ta Ta N N N N N N N N N Ta Ta Ta Ta Ta Ta Ta Ta Ta Ta Ta Ta Ta Ta Ta Ta Ta Ta Cu Cu Cu Cu Cu Cu Cu Cu Cu Cu Cu Cu Cu Cu Cu Cu Cu Cu Cu Cu Cu Cu Cu Cu Cu Cu Cu Cu Cu Cu Cu Cu Cu Cu Cu Cu Cu Cu Cu Cu Cu Cu Cu Cu Cu Cu Cu Cu Cu Cu Cu Cu Cu Cu Cu Cu Cu Cu Cu Cu Cu Cu Cu Cu Cu Cu Cu Cu Cu Cu Cu Cu Cu Cu Cu Cu Cu Cu Cu Cu Cu Cu Cu Cu Cu Cu Cu Cu Cu Cu Cu Cu Cu Cu Cu Cu Cu Cu Cu Cu Cu Cu Cu Cu Cu Cu Cu Cu Cu Cu Cu Cu Cu Cu Cu Cu Cu Cu Cu Cu Cu Cu Cu Cu Cu Cu Cu Cu Cu Cu Cu Cu Cu Cu Cu Cu Cu Cu Cu Cu Cu Cu Cu Cu Cu Cu Cu Cu Cu Cu Cu Cu Cu Cu Cu Cu Cu Cu Cu Cu Cu Cu Cu Cu Cu Cu Cu Cu Cu Cu Cu Cu Cu Cu Cu Cu Cu Cu Cu Cu Cu Cu Cu Cu Cu Cu Cu Cu Cu Cu Cu Cu Cu Cu Cu Cu Cu Cu Cu Cu Cu Cu Cu Cu Cu Cu Cu Cu Cu Cu Cu Cu Cu Cu Cu Cu Cu Cu Cu Cu Cu Cu Cu Cu Cu Cu Cu Cu Cu Cu Cu Cu Cl", "lowest_form_A": [[1.26, 7.54, 19.55], [5.49, 3.16, 19.59], [-1.69, 6.8, 19.56], [3.37, 5.35, 19.55], [2.53, 2.43, 19.56], [-4.65, 6.08, 19.56], [0.41, 4.61, 19.55], [-0.44, 1.72, 19.59], [-2.54, 3.87, 19.59], [0.0, 6.32, 20.85], [4.21, 1.93, 20.85], [-2.97, 5.6, 20.85], [2.1, 4.14, 20.85], [1.27, 1.22, 20.85], [2.94, 7.04, 20.85], [-0.84, 3.46, 20.9], [7.21, 2.64, 20.9], [5.0, 4.84, 20.9], [-5.07, 14.11, 19.55], [-0.83, 9.73, 19.59], [-8.01, 13.37, 19.56], [-2.95, 11.92, 19.55], [-3.79, 9.0, 19.56], [-10.97, 12.65, 19.56], [-5.91, 11.18, 19.55], [-6.76, 8.29, 19.59], [-8.87, 10.44, 19.59], [-6.32, 12.89, 20.85], [-2.11, 8.5, 20.85], [-9.29, 12.17, 20.85], [-4.23, 10.71, 20.85], [-5.05, 7.79, 20.85], [-3.38, 13.61, 20.85], [-7.16, 10.03, 20.9], [0.88, 9.21, 20.9], [-1.32, 11.41, 20.9], [3.78, 16.3, 19.55], [8.02, 11.92, 19.59], [0.84, 15.56, 19.56], [5.9, 14.11, 19.55], [5.06, 11.19, 19.56], [-2.12, 14.84, 19.56], [2.94, 13.37, 19.55], [2.09, 10.48, 19.59], [-0.02, 12.63, 19.59], [2.53, 15.08, 20.85], [6.74, 10.69, 20.85], [-0.44, 14.36, 20.85], [4.62, 12.9, 20.85], [3.8, 9.98, 20.85], [5.47, 15.8, 20.85], [1.68, 12.22, 20.9], [9.73, 11.4, 20.9], [7.53, 13.6, 20.9], [5.65, 5.27, 23.28], [-4.49, 5.15, 23.07], [0.28, 0.52, 23.12], [-0.79, 2.68, 23.28], [-1.87, 5.09, 23.12], [-3.38, 7.3, 23.03], [1.64, 2.77, 23.07], [0.53, 4.94, 23.03], [-0.96, 7.4, 23.07], [4.1, 3.13, 23.12], [3.03, 5.29, 23.03], [1.48, 7.28, 23.03], [6.5, 2.99, 23.28], [-0.67, 11.84, 23.28], [-10.81, 11.72, 23.07], [-6.04, 7.09, 23.12], [-7.12, 9.25, 23.28], [-8.19, 11.66, 23.12], [-9.7, 13.86, 23.03], [-4.68, 9.33, 23.07], [-5.79, 11.51, 23.03], [-7.28, 13.97, 23.07], [-2.22, 9.7, 23.12], [-3.29, 11.86, 23.03], [-4.84, 13.85, 23.03], [0.18, 9.56, 23.28], [8.18, 14.03, 23.28], [-1.96, 13.91, 23.07], [2.81, 9.28, 23.12], [1.73, 11.44, 23.28], [0.66, 13.85, 23.12], [-0.85, 16.05, 23.03], [4.17, 11.52, 23.07], [3.06, 13.7, 23.03], [1.57, 16.16, 23.07], [6.62, 11.89, 23.12], [5.56, 14.05, 23.03], [4.01, 16.04, 23.03], [9.03, 11.75, 23.28], [5.93, 1.48, 13.36], [3.76, 3.67, 13.35], [-3.47, 7.32, 13.21], [1.67, 5.84, 13.4], [0.8, 2.93, 13.35], [2.5, 8.72, 13.33], [-1.25, 5.11, 13.33], [6.74, 4.37, 13.39], [4.63, 6.53, 13.36], [1.24, 7.55, 14.67], [5.46, 3.16, 14.65], [-1.72, 6.82, 14.61], [3.37, 5.35, 14.67], [2.52, 2.41, 14.63], [-4.61, 6.09, 14.63], [0.4, 4.62, 14.68], [-0.41, 1.68, 14.65], [-2.52, 3.91, 14.65], [-0.01, 6.32, 15.94], [4.21, 1.94, 15.91], [-2.95, 5.6, 15.93], [2.1, 4.13, 15.94], [1.27, 1.21, 15.91], [2.95, 7.06, 15.93], [-0.85, 3.4, 15.94], [7.16, 2.67, 15.94], [5.06, 4.86, 15.93], [5.89, 1.46, 18.29], [3.79, 3.64, 18.29], [-3.38, 7.3, 18.29], [1.68, 5.84, 18.28], [0.84, 2.91, 18.29], [8.84, 2.19, 18.29], [-1.27, 5.1, 18.3], [6.74, 4.38, 18.31], [4.64, 6.57, 18.28], [-0.41, 8.04, 13.29], [-2.56, 10.22, 13.36], [-9.7, 13.86, 13.25], [-4.63, 12.4, 13.4], [-5.51, 9.49, 13.34], [-3.79, 15.28, 13.35], [-7.54, 11.68, 13.34], [0.41, 10.92, 13.38], [-1.68, 13.09, 13.35], [-5.05, 14.11, 14.68], [-0.85, 9.7, 14.64], [-8.02, 13.38, 14.62], [-2.94, 11.92, 14.68], [-3.8, 8.96, 14.63], [-10.95, 12.65, 14.62], [-5.9, 11.18, 14.68], [-6.74, 8.26, 14.66], [-8.84, 10.47, 14.64], [-6.33, 12.89, 15.93], [-2.11, 8.5, 15.92], [-9.27, 12.17, 15.91], [-4.21, 10.69, 15.94], [-5.06, 7.78, 15.94], [-3.36, 13.62, 15.94], [-7.17, 9.97, 15.94], [0.84, 9.24, 15.94], [-1.26, 11.42, 15.94], [-0.43, 8.03, 18.29], [-2.53, 10.21, 18.29], [-9.7, 13.86, 18.28], [-4.64, 12.4, 18.28], [-5.49, 9.48, 18.29], [2.53, 8.76, 18.29], [-7.6, 11.67, 18.29], [0.42, 10.95, 18.31], [-1.68, 13.13, 18.28], [8.46, 10.23, 13.36], [6.3, 12.43, 13.34], [-0.85, 16.06, 13.26], [4.21, 14.6, 13.4], [3.34, 11.68, 13.36], [5.05, 17.49, 13.35], [1.3, 13.87, 13.34], [9.28, 13.14, 13.39], [7.16, 15.29, 13.34], [3.79, 16.3, 14.68], [8.0, 11.92, 14.65], [0.83, 15.58, 14.62], [5.9, 14.11, 14.68], [5.06, 11.17, 14.62], [-2.09, 14.84, 14.63], [2.95, 13.37, 14.68], [2.11, 10.43, 14.64], [0.02, 12.65, 14.64], [2.52, 15.08, 15.93], [6.74, 10.7, 15.91], [-0.42, 14.35, 15.91], [4.64, 12.88, 15.94], [3.8, 9.96, 15.91], [5.48, 15.81, 15.94], [1.68, 12.15, 15.93], [9.69, 11.43, 15.93], [7.59, 13.62, 15.94], [8.42, 10.22, 18.29], [6.32, 12.4, 18.29], [-0.85, 16.05, 18.28], [4.21, 14.59, 18.28], [3.36, 11.67, 18.29], [11.37, 10.95, 18.29], [1.25, 13.86, 18.29], [9.26, 13.13, 18.31], [7.16, 15.32, 18.29], [6.75, 4.37, 0.89], [-3.35, 4.44, 0.82], [-4.63, 6.58, 0.73], [0.47, 2.14, 0.81], [-0.8, 4.33, 0.76], [-2.12, 6.56, 0.73], [2.97, 2.18, 0.72], [1.74, 4.36, 0.68], [0.39, 6.52, 0.69], [5.42, 2.17, 0.81], [4.24, 4.43, 0.76], [2.94, 6.62, 0.68], [7.95, 2.17, 0.76], [-0.82, 1.45, 2.85], [-2.09, 3.66, 2.86], [-3.36, 5.85, 2.85], [1.72, 1.45, 2.83], [0.46, 3.65, 2.82], [-0.83, 5.83, 2.81], [4.22, 1.44, 2.83], [2.97, 3.64, 2.8], [1.7, 5.84, 2.78], [0.43, 8.0, 2.82], [5.48, 3.64, 2.86], [4.22, 5.85, 2.82], [2.96, 8.03, 2.8], [-2.08, 5.12, 4.9], [-3.34, 7.3, 4.92], [1.71, 2.92, 4.88], [0.46, 5.12, 4.89], [-0.81, 7.29, 4.9], [4.24, 2.92, 4.89], [2.98, 5.11, 4.89], [1.72, 7.29, 4.88], [6.78, 2.91, 4.89], [5.5, 5.1, 4.89], [-4.61, 5.11, 4.91], [0.44, 0.72, 4.88], [-0.81, 2.93, 4.89], [-0.78, 4.37, 6.96], [-2.06, 6.56, 6.97], [2.99, 2.2, 6.92], [1.73, 4.38, 6.99], [0.47, 6.57, 6.98], [5.53, 2.19, 6.93], [4.26, 4.39, 6.97], [2.98, 6.57, 6.99], [8.03, 2.18, 6.97], [6.79, 4.36, 6.95], [-3.33, 4.38, 6.96], [-4.61, 6.56, 6.98], [0.44, 2.2, 6.94], [0.5, 3.62, 9.08], [-0.8, 5.78, 9.04], [4.3, 1.44, 8.9], [3.08, 3.68, 9.04], [1.71, 5.85, 9.1], [0.42, 8.04, 9.05], [5.55, 3.64, 9.03], [4.25, 5.89, 9.09], [2.92, 8.1, 9.02], [-0.81, 1.47, 9.03], [-2.05, 3.62, 8.99], [-3.35, 5.85, 8.99], [1.73, 1.51, 8.91], [2.11, 2.96, 11.14], [0.57, 4.92, 11.19], [4.53, 2.65, 11.11], [3.05, 5.24, 11.21], [1.55, 7.28, 11.18], [6.91, 2.92, 11.17], [5.41, 4.97, 11.17], [-4.82, 5.56, 11.17], [0.58, 1.06, 11.09], [-0.87, 2.99, 11.15], [-2.59, 4.71, 11.07], [0.42, 10.94, 0.88], [-9.66, 11.01, 0.81], [-10.95, 13.15, 0.72], [-5.85, 8.71, 0.81], [-7.12, 10.9, 0.76], [-8.43, 13.13, 0.72], [-3.36, 8.75, 0.73], [-4.58, 10.93, 0.69], [-5.93, 13.1, 0.68], [-0.9, 8.74, 0.81], [-2.08, 11.0, 0.76], [-3.38, 13.19, 0.68], [1.62, 8.74, 0.76], [-7.13, 8.01, 2.86], [-8.41, 10.23, 2.86], [-9.68, 12.42, 2.83], [-4.6, 8.02, 2.84], [-5.87, 10.22, 2.82], [-7.15, 12.4, 2.8], [-2.11, 8.01, 2.84], [-3.36, 10.21, 2.81], [-4.62, 12.41, 2.77], [-5.89, 14.58, 2.82], [-0.85, 10.2, 2.86], [-2.11, 12.41, 2.82], [-3.36, 14.6, 2.8], [-8.39, 11.67, 4.88], [-9.66, 13.87, 4.89], [-4.61, 9.49, 4.91], [-5.87, 11.68, 4.89], [-7.13, 13.86, 4.88], [-2.09, 9.48, 4.9], [-3.36, 11.68, 4.89], [-4.61, 13.86, 4.89], [0.45, 9.48, 4.88], [-0.83, 11.67, 4.88], [-10.93, 11.67, 4.88], [-5.87, 7.29, 4.91], [-7.13, 9.48, 4.9], [-7.11, 10.91, 6.97], [-8.38, 13.11, 6.91], [-3.35, 8.77, 6.96], [-4.6, 10.95, 7.0], [-5.87, 13.13, 6.99], [-0.8, 8.76, 6.94], [-2.07, 10.96, 6.96], [-3.35, 13.14, 6.98], [1.71, 8.76, 6.94], [0.46, 10.95, 6.93], [-9.65, 10.92, 6.93], [-10.94, 13.14, 6.92], [-5.86, 8.75, 6.98], [-5.79, 10.14, 9.11], [-7.14, 12.28, 9.03], [-2.06, 8.04, 8.95], [-3.24, 10.24, 9.06], [-4.6, 12.39, 9.1], [-5.9, 14.55, 9.09], [-0.75, 10.24, 8.99], [-2.07, 12.46, 9.07], [-3.4, 14.65, 9.02], [-7.13, 8.04, 9.04], [-8.41, 10.18, 9.02], [-9.69, 12.37, 8.9], [-4.54, 8.02, 9.05], [-4.12, 9.44, 11.17], [-5.74, 11.47, 11.21], [-7.2, 13.43, 11.14], [-1.71, 9.41, 11.05], [-3.24, 11.77, 11.21], [-4.71, 13.83, 11.19], [0.69, 9.53, 11.14], [-0.84, 11.65, 11.15], [-11.19, 11.97, 11.13], [-5.8, 7.74, 11.13], [-7.26, 9.64, 11.17], [-8.8, 11.56, 11.1], [-9.63, 13.84, 10.76], [9.27, 13.14, 0.88], [-0.82, 13.2, 0.81], [-2.1, 15.34, 0.72], [3.0, 10.89, 0.81], [1.73, 13.08, 0.76], [0.41, 15.32, 0.72], [5.49, 10.94, 0.72], [4.27, 13.12, 0.68], [2.92, 15.28, 0.68], [7.94, 10.93, 0.81], [6.77, 13.2, 0.77], [5.47, 15.38, 0.69], [10.48, 10.93, 0.76], [1.71, 10.2, 2.85], [0.44, 12.42, 2.85], [-0.84, 14.61, 2.83], [4.25, 10.21, 2.83], [2.98, 12.41, 2.81], [1.7, 14.59, 2.8], [6.74, 10.2, 2.84], [5.5, 12.41, 2.8], [4.23, 14.59, 2.78], [2.96, 16.76, 2.82], [8.01, 12.4, 2.85], [6.74, 14.61, 2.83], [5.49, 16.79, 2.81], [0.45, 13.86, 4.88], [-0.82, 16.05, 4.89], [4.24, 11.68, 4.88], [2.98, 13.87, 4.89], [1.72, 16.05, 4.88], [6.77, 11.69, 4.89], [5.5, 13.87, 4.9], [4.25, 16.04, 4.89], [9.3, 11.68, 4.88], [8.03, 13.87, 4.9], [-2.09, 13.86, 4.88], [2.98, 9.48, 4.88], [1.71, 11.68, 4.88], [1.74, 13.12, 6.95], [0.47, 15.31, 6.91], [5.53, 10.97, 6.92], [4.26, 13.14, 7.0], [2.99, 15.32, 6.98], [8.06, 10.95, 6.93], [6.8, 13.16, 6.98], [5.52, 15.32, 7.01], [10.55, 10.94, 6.96], [9.31, 13.14, 6.94], [-0.81, 13.12, 6.92], [-2.1, 15.32, 6.91], [2.98, 10.96, 6.93], [3.05, 12.38, 9.09], [1.72, 14.5, 9.01], [6.84, 10.18, 8.9], [5.64, 12.46, 9.05], [4.26, 14.6, 9.1], [2.95, 16.76, 9.08], [8.1, 12.38, 9.02], [6.82, 14.67, 9.13], [5.46, 16.84, 9.05], [1.73, 10.26, 9.02], [0.45, 12.39, 9.01], [-0.84, 14.58, 8.89], [4.27, 10.27, 8.91], [4.66, 11.78, 11.15], [3.07, 13.75, 11.2], [1.65, 15.72, 11.1], [7.08, 11.3, 11.12], [5.59, 14.07, 11.22], [4.12, 16.08, 11.2], [9.5, 11.63, 11.18], [7.9, 13.53, 11.18], [-2.29, 14.12, 11.11], [3.13, 9.89, 11.1], [1.66, 11.83, 11.17], [0.14, 13.81, 11.07], [-0.77, 16.05, 10.77], [-1.7, 6.89, 11.56]], "top_of_the_easiest_route_A": [[1.26, 7.54, 19.55], [5.49, 3.16, 19.59], [-1.69, 6.8, 19.56], [3.37, 5.35, 19.55], [2.53, 2.43, 19.56], [-4.65, 6.08, 19.56], [0.41, 4.61, 19.55], [-0.44, 1.72, 19.59], [-2.54, 3.87, 19.59], [0.0, 6.32, 20.85], [4.21, 1.93, 20.85], [-2.97, 5.6, 20.85], [2.1, 4.14, 20.85], [1.27, 1.22, 20.85], [2.94, 7.04, 20.85], [-0.84, 3.46, 20.9], [7.21, 2.64, 20.9], [5.0, 4.84, 20.9], [-5.07, 14.11, 19.55], [-0.83, 9.73, 19.59], [-8.01, 13.37, 19.56], [-2.95, 11.92, 19.55], [-3.79, 9.0, 19.56], [-10.97, 12.65, 19.56], [-5.91, 11.18, 19.55], [-6.76, 8.29, 19.59], [-8.87, 10.44, 19.59], [-6.32, 12.89, 20.85], [-2.11, 8.5, 20.85], [-9.29, 12.17, 20.85], [-4.23, 10.71, 20.85], [-5.05, 7.79, 20.85], [-3.38, 13.61, 20.85], [-7.16, 10.03, 20.9], [0.88, 9.21, 20.9], [-1.32, 11.41, 20.9], [3.78, 16.3, 19.55], [8.02, 11.92, 19.59], [0.84, 15.56, 19.56], [5.9, 14.11, 19.55], [5.06, 11.19, 19.56], [-2.12, 14.84, 19.56], [2.94, 13.37, 19.55], [2.09, 10.48, 19.59], [-0.02, 12.63, 19.59], [2.53, 15.08, 20.85], [6.74, 10.69, 20.85], [-0.44, 14.36, 20.85], [4.62, 12.9, 20.85], [3.8, 9.98, 20.85], [5.47, 15.8, 20.85], [1.68, 12.22, 20.9], [9.73, 11.4, 20.9], [7.53, 13.6, 20.9], [5.65, 5.27, 23.28], [-4.49, 5.15, 23.07], [0.28, 0.52, 23.12], [-0.79, 2.68, 23.28], [-1.87, 5.09, 23.12], [-3.38, 7.3, 23.03], [1.64, 2.77, 23.07], [0.53, 4.94, 23.03], [-0.96, 7.4, 23.07], [4.1, 3.13, 23.12], [3.03, 5.29, 23.03], [1.48, 7.28, 23.03], [6.5, 2.99, 23.28], [-0.67, 11.84, 23.28], [-10.81, 11.72, 23.07], [-6.04, 7.09, 23.12], [-7.12, 9.25, 23.28], [-8.19, 11.66, 23.12], [-9.7, 13.86, 23.03], [-4.68, 9.33, 23.07], [-5.79, 11.51, 23.03], [-7.28, 13.97, 23.07], [-2.22, 9.7, 23.12], [-3.29, 11.86, 23.03], [-4.84, 13.85, 23.03], [0.18, 9.56, 23.28], [8.18, 14.03, 23.28], [-1.96, 13.91, 23.07], [2.81, 9.28, 23.12], [1.73, 11.44, 23.28], [0.66, 13.85, 23.12], [-0.85, 16.05, 23.03], [4.17, 11.52, 23.07], [3.06, 13.7, 23.03], [1.57, 16.16, 23.07], [6.62, 11.89, 23.12], [5.56, 14.05, 23.03], [4.01, 16.04, 23.03], [9.03, 11.75, 23.28], [5.92, 1.49, 13.35], [3.76, 3.67, 13.35], [-3.37, 7.29, 13.25], [1.69, 5.83, 13.39], [0.81, 2.92, 13.36], [2.52, 8.72, 13.34], [-1.23, 5.11, 13.34], [6.74, 4.37, 13.37], [4.64, 6.53, 13.35], [1.26, 7.54, 14.68], [5.46, 3.16, 14.66], [-1.7, 6.82, 14.63], [3.38, 5.35, 14.68], [2.53, 2.4, 14.61], [-4.62, 6.08, 14.63], [0.42, 4.62, 14.68], [-0.41, 1.68, 14.65], [-2.52, 3.9, 14.65], [-0.0, 6.32, 15.93], [4.21, 1.93, 15.91], [-2.95, 5.59, 15.92], [2.11, 4.12, 15.93], [1.27, 1.2, 15.91], [2.96, 7.05, 15.94], [-0.84, 3.4, 15.94], [7.16, 2.67, 15.94], [5.06, 4.86, 15.94], [5.89, 1.46, 18.28], [3.79, 3.64, 18.29], [-3.38, 7.3, 18.28], [1.68, 5.84, 18.28], [0.83, 2.91, 18.28], [8.84, 2.19, 18.29], [-1.28, 5.1, 18.29], [6.74, 4.38, 18.31], [4.64, 6.57, 18.29], [-0.4, 8.04, 13.36], [-2.56, 10.23, 13.35], [-9.7, 13.86, 13.26], [-4.64, 12.4, 13.4], [-5.51, 9.49, 13.35], [-3.8, 15.29, 13.34], [-7.55, 11.68, 13.35], [0.41, 10.93, 13.4], [-1.71, 13.09, 13.37], [-5.06, 14.11, 14.68], [-0.86, 9.72, 14.66], [-8.02, 13.38, 14.63], [-2.96, 11.91, 14.69], [-3.8, 8.98, 14.63], [-10.94, 12.65, 14.63], [-5.9, 11.18, 14.68], [-6.74, 8.25, 14.65], [-8.84, 10.46, 14.65], [-6.33, 12.89, 15.94], [-2.11, 8.51, 15.92], [-9.27, 12.16, 15.92], [-4.21, 10.69, 15.94], [-5.05, 7.78, 15.92], [-3.37, 13.62, 15.94], [-7.17, 9.96, 15.94], [0.84, 9.24, 15.94], [-1.26, 11.43, 15.94], [-0.43, 8.03, 18.29], [-2.53, 10.21, 18.29], [-9.7, 13.86, 18.28], [-4.64, 12.4, 18.28], [-5.49, 9.48, 18.29], [2.52, 8.76, 18.29], [-7.6, 11.67, 18.29], [0.42, 10.94, 18.31], [-1.68, 13.13, 18.29], [8.46, 10.23, 13.36], [6.3, 12.42, 13.35], [-0.86, 16.04, 13.18], [4.22, 14.61, 13.4], [3.35, 11.67, 13.36], [5.05, 17.49, 13.34], [1.3, 13.85, 13.38], [9.27, 13.13, 13.39], [7.17, 15.29, 13.35], [3.79, 16.31, 14.68], [7.99, 11.92, 14.66], [0.82, 15.58, 14.6], [5.91, 14.11, 14.68], [5.06, 11.17, 14.64], [-2.09, 14.84, 14.62], [2.96, 13.37, 14.68], [2.11, 10.44, 14.66], [-0.0, 12.65, 14.65], [2.52, 15.08, 15.93], [6.74, 10.7, 15.92], [-0.42, 14.35, 15.91], [4.64, 12.88, 15.94], [3.8, 9.96, 15.92], [5.48, 15.81, 15.94], [1.68, 12.16, 15.94], [9.7, 11.43, 15.94], [7.59, 13.62, 15.94], [8.42, 10.22, 18.29], [6.32, 12.4, 18.29], [-0.85, 16.05, 18.28], [4.21, 14.59, 18.28], [3.36, 11.67, 18.29], [11.37, 10.95, 18.29], [1.25, 13.86, 18.28], [9.27, 13.13, 18.31], [7.16, 15.32, 18.29], [6.74, 4.38, 0.88], [-3.35, 4.44, 0.81], [-4.64, 6.58, 0.72], [0.47, 2.14, 0.81], [-0.8, 4.33, 0.76], [-2.12, 6.56, 0.72], [2.96, 2.18, 0.72], [1.74, 4.36, 0.68], [0.38, 6.53, 0.68], [5.41, 2.17, 0.81], [4.23, 4.44, 0.76], [2.93, 6.62, 0.68], [7.94, 2.17, 0.76], [-0.82, 1.45, 2.85], [-2.1, 3.66, 2.85], [-3.37, 5.85, 2.83], [1.71, 1.46, 2.84], [0.44, 3.66, 2.82], [-0.84, 5.84, 2.8], [4.2, 1.45, 2.83], [2.95, 3.65, 2.8], [1.69, 5.84, 2.77], [0.42, 8.01, 2.82], [5.47, 3.64, 2.85], [4.2, 5.85, 2.81], [2.95, 8.03, 2.8], [-2.08, 5.11, 4.88], [-3.36, 7.3, 4.89], [1.7, 2.93, 4.89], [0.44, 5.12, 4.89], [-0.82, 7.3, 4.88], [4.21, 2.94, 4.88], [2.95, 5.12, 4.88], [1.7, 7.3, 4.89], [6.76, 2.93, 4.87], [5.48, 5.11, 4.88], [-4.62, 5.1, 4.88], [0.43, 0.72, 4.89], [-0.83, 2.92, 4.89], [-0.8, 4.36, 6.96], [-2.08, 6.55, 6.92], [3.0, 2.21, 6.96], [1.72, 4.37, 7.0], [0.44, 6.56, 6.99], [5.49, 2.26, 6.9], [4.23, 4.42, 6.95], [2.95, 6.58, 6.98], [8.0, 2.21, 6.96], [6.77, 4.4, 6.93], [-3.34, 4.36, 6.93], [-4.64, 6.56, 6.92], [0.43, 2.2, 6.94], [0.51, 3.6, 9.1], [-0.83, 5.73, 9.03], [3.11, 3.62, 9.04], [1.72, 5.82, 9.1], [0.4, 7.99, 9.08], [5.54, 3.79, 9.01], [4.23, 5.91, 9.08], [2.89, 8.09, 9.02], [-0.82, 1.49, 9.03], [-2.09, 3.62, 9.03], [-3.38, 5.82, 8.9], [1.71, 1.48, 8.9], [2.14, 3.01, 11.16], [0.52, 4.96, 11.2], [-0.94, 6.9, 11.13], [4.58, 2.67, 11.14], [3.06, 5.25, 11.2], [1.56, 7.28, 11.19], [6.94, 2.9, 11.1], [5.42, 4.99, 11.18], [-4.89, 5.41, 11.12], [0.61, 1.16, 11.11], [-0.91, 3.06, 11.18], [-2.49, 5.0, 11.1], [-3.35, 7.3, 10.77], [0.42, 10.95, 0.89], [-9.67, 11.01, 0.81], [-10.96, 13.15, 0.72], [-5.85, 8.71, 0.81], [-7.12, 10.9, 0.76], [-8.44, 13.13, 0.72], [-3.36, 8.75, 0.72], [-4.58, 10.93, 0.68], [-5.94, 13.1, 0.68], [-0.91, 8.74, 0.81], [-2.08, 11.01, 0.76], [-3.39, 13.19, 0.68], [1.62, 8.75, 0.76], [-7.14, 8.02, 2.84], [-8.42, 10.23, 2.84], [-9.69, 12.42, 2.83], [-4.61, 8.03, 2.82], [-5.87, 10.23, 2.81], [-7.16, 12.4, 2.8], [-2.11, 8.02, 2.83], [-3.36, 10.22, 2.8], [-4.63, 12.41, 2.77], [-5.9, 14.58, 2.82], [-0.85, 10.21, 2.85], [-2.12, 12.42, 2.82], [-3.37, 14.6, 2.8], [-8.41, 11.68, 4.88], [-9.68, 13.87, 4.88], [-4.62, 9.5, 4.88], [-5.88, 11.69, 4.88], [-7.14, 13.87, 4.88], [-2.1, 9.49, 4.89], [-3.36, 11.68, 4.89], [-4.62, 13.86, 4.89], [0.44, 9.49, 4.89], [-0.84, 11.68, 4.89], [-10.95, 11.67, 4.88], [-5.88, 7.3, 4.87], [-7.15, 9.5, 4.87], [-7.13, 10.94, 6.95], [-8.4, 13.12, 6.91], [-3.35, 8.77, 6.92], [-4.61, 10.95, 6.99], [-5.88, 13.14, 6.98], [-0.81, 8.76, 6.93], [-2.08, 10.96, 6.96], [-3.36, 13.14, 6.99], [1.68, 8.76, 6.96], [0.43, 10.95, 6.96], [-9.67, 10.93, 6.92], [-10.96, 13.12, 6.91], [-5.9, 8.77, 6.93], [-5.83, 10.18, 9.08], [-7.14, 12.32, 9.02], [-2.04, 7.99, 8.9], [-3.27, 10.23, 9.03], [-4.62, 12.4, 9.1], [-5.92, 14.58, 9.09], [-0.8, 10.18, 9.03], [-2.11, 12.42, 9.1], [-3.46, 14.65, 9.04], [-7.17, 8.06, 9.0], [-8.4, 10.24, 9.02], [-9.7, 12.38, 8.9], [-4.63, 8.06, 8.9], [-4.22, 9.56, 11.14], [-5.8, 11.51, 11.2], [-7.24, 13.47, 11.14], [-1.79, 9.18, 11.11], [-3.28, 11.83, 11.22], [-4.77, 13.85, 11.2], [0.61, 9.47, 11.18], [-0.92, 11.49, 11.18], [-11.19, 11.99, 11.13], [-5.78, 7.68, 11.09], [-7.24, 9.61, 11.16], [-8.79, 11.57, 11.1], [-9.63, 13.85, 10.77], [9.27, 13.14, 0.88], [-0.82, 13.2, 0.81], [-2.11, 15.34, 0.72], [2.99, 10.9, 0.81], [1.73, 13.09, 0.76], [0.41, 15.32, 0.72], [5.49, 10.94, 0.72], [4.27, 13.12, 0.68], [2.91, 15.28, 0.68], [7.94, 10.93, 0.81], [6.76, 13.2, 0.76], [5.46, 15.38, 0.68], [10.47, 10.93, 0.76], [1.7, 10.21, 2.85], [0.43, 12.43, 2.86], [-0.84, 14.62, 2.84], [4.24, 10.21, 2.83], [2.97, 12.41, 2.81], [1.69, 14.6, 2.8], [6.74, 10.2, 2.83], [5.49, 12.41, 2.8], [4.22, 14.6, 2.77], [2.95, 16.77, 2.81], [8.0, 12.4, 2.85], [6.74, 14.61, 2.81], [5.48, 16.79, 2.8], [0.44, 13.89, 4.9], [-0.84, 16.07, 4.89], [4.22, 11.68, 4.88], [2.97, 13.88, 4.88], [1.7, 16.07, 4.88], [6.75, 11.68, 4.88], [5.49, 13.87, 4.88], [4.24, 16.06, 4.87], [9.29, 11.68, 4.88], [8.02, 13.86, 4.88], [-2.1, 13.86, 4.88], [2.96, 9.48, 4.88], [1.7, 11.68, 4.88], [1.7, 13.09, 6.92], [0.41, 15.38, 6.95], [5.51, 10.96, 6.92], [4.25, 13.13, 6.98], [3.0, 15.38, 6.9], [8.04, 10.96, 6.93], [6.78, 13.15, 6.96], [5.5, 15.33, 6.99], [10.54, 10.95, 6.96], [9.3, 13.14, 6.95], [-0.82, 13.13, 6.95], [-2.11, 15.33, 6.92], [2.96, 10.95, 6.94], [3.08, 12.26, 9.13], [6.82, 10.19, 8.9], [5.63, 12.4, 9.03], [4.38, 14.55, 9.12], [1.68, 16.82, 9.18], [8.08, 12.4, 9.03], [6.8, 14.65, 9.09], [5.38, 16.85, 9.03], [1.68, 10.24, 9.03], [0.38, 12.35, 9.06], [-0.97, 14.53, 8.94], [4.26, 10.21, 8.9], [4.7, 11.71, 11.16], [3.16, 13.6, 11.3], [1.62, 15.53, 11.29], [7.11, 11.38, 11.11], [5.61, 14.0, 11.23], [4.08, 16.05, 11.2], [9.51, 11.68, 11.18], [7.97, 13.72, 11.17], [-2.36, 14.24, 11.14], [3.08, 9.89, 11.09], [1.58, 11.8, 11.2], [-0.06, 13.72, 11.2], [-0.62, 16.16, 10.62], [5.8, -0.72, 9.02]]}, "run_times": ["search for forms and paths on the learned potential PET-MAD, 8 runs (107 to 435 atoms): 2 to 2,142 s each on 8 vCPUs (AMD EPYC, Intel Xeon).", "search for forms and paths on the learned potential PET-MAD, 2 runs (434 to 436 atoms): 6,208 to 13,465 s each on 60 vCPUs (Intel Xeon).", "force constants on the learned potential PET-MAD, from which DFT's optimiser starts, 29 runs (434 to 435 atoms): 61 to 164 s each on 32 vCPUs (AMD EPYC, Intel Xeon).", "r²SCAN relaxations of forms, paths and saddles in the DFT code, 34 runs (434 to 435 atoms): 45 to 165 s each on one H100.", "search for forms and paths on the learned potential PET-MAD, 10 runs (434 to 435 atoms): 2 to 584 s each on 32 vCPUs (AMD EPYC, Intel Xeon).", "r²SCAN single point, with a search for lower electronic states, in the DFT code, 15 runs (107 to 435 atoms): 36 to 344 s each on one H100.", "PBEsol stresses of the perfect crystal, for its lattice, in the DFT code (1 atoms): 4 s on 16 vCPUs (AMD EPYC).", "PBEsol single point, with a search for lower electronic states, in the DFT code, 9 runs (107 to 435 atoms): 25 to 96 s each on one H100.", "RPBE stresses of the perfect crystal, for its lattice, in the DFT code (1 atoms): 5 s on 16 vCPUs (AMD EPYC).", "RPBE single point, with a search for lower electronic states, in the DFT code, 9 runs (107 to 435 atoms): 23 to 100 s each on one H100.", "r²SCAN relaxations of forms, paths and saddles in the DFT code, 5 runs (107 to 108 atoms): 175 to 433 s each on 8 vCPUs (AMD EPYC, Intel Xeon)."]}